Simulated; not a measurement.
{"material": "Cmc2₁ Rb₂S₃(010) on P6₃mc GaN(11-20)", "family": "junctions of semiconductors and insulators", "design": {"substrate": "GaN", "film": "Rb2S3", "fit": 1}, "method": "One abrupt interface between two stoichiometric slabs in vacuum, at 0 K, with the film strained to the substrate. Indices are on the axes of each space group's standard setting. Each crystal was relaxed beforehand in r²SCAN+rVV10 in VASP. The learned potential PET-MAD ranked its faces and endings, and with D3 chose the arrangement, and but for magnetic metals and some other magnets set the film's thinning and inner displacements and each slab's far face, which DFT holds as they are. r²SCAN+rVV10 in our DFT code (PAW, 480 eV, dipole correction) relaxed up to 6 Å on each side of the interface, and the same atoms of each slab alone, for up to three pairs of endings. The values are those of the pair with the highest work of separation less the cost of its two cuts, which is the potential's less what the bare slabs gain in DFT. Band edges are those of the unstrained bulk crystals in HSE06, plus any spin–orbit shift from r²SCAN in VASP, lined up by the atoms' potentials in each slab's middle, and followed to the interface along any field there.", "check_against_measurements": {"summary": "The valence offsets were compared with published measurements on 103 pairs, whatever face was measured, and the conduction offsets on 40, many of them derived from measured gaps. They were 0.91 and 0.93 eV off (root mean square). Half of the valence offsets were within 0.38 eV, but 19 missed by over 1 eV, and the worst by 3.9 eV. Sorted afterwards, those with a face that is said to be made neutral by a partly filled plane, or with a warning of a field, did no better than predicting no change, and those with a gap of over 6 eV were about 1.2 eV off. The work and the dipole are unchecked. About a fifth of the library was added after this comparison: most of its magnets, ordered alloys and semimetals, every crystal of over 24 atoms, and those with Pr, Nd or a noble gas.", "properties": {"valence offset": {"bar": "missed, with a mean error in a change of 0.92 eV, against a bar of 0.35 and 1.76 for predicting no change", "least_change_taken_as_resolved": "0.95 eV"}, "conduction offset": {"bar": "missed, with a mean error in a change of 0.70 eV, against a bar of 0.35 and 1.42 for predicting no change", "least_change_taken_as_resolved": "0.95 eV"}}}, "warnings": ["Nothing tests how far the two crystals would react in time, or whether this interface could be grown. Other faces, endings or oxygen contents can give very different values."], "substrate": {"formula": "GaN", "space_group": "P6_3mc", "lattice_lengths_A": [3.182, 3.182, 5.183], "face": "(11-20)", "cells_in_the_ending": 1, "outer_planes_before_relaxing": "Ga₂N₂, Ga₂N₂ at 1.6 Å", "on_the_relaxed_bare_face": "each element's outermost atom lies at a depth of 0.0 Å for N and 0.2 Å for Ga", "hse06_gap_eV": 3.2, "r2scan_rvv10_gap_without_spin_orbit_coupling_eV": 2.32, "spin_orbit_coupling_included": true, "bare_ionisation_energy_eV": 6.63, "bare_electron_affinity_eV": 3.43}, "film": {"formula": "Rb2S3", "space_group": "Cmc2_1", "lattice_lengths_A": [7.463, 10.368, 7.638], "face": "(010)", "cells_in_the_ending": 1, "outer_planes_before_relaxing": "Rb, Rb at 0.3 Å, S₂ at 0.9 Å, S at 1.4 Å", "on_the_relaxed_bare_face": "each element's outermost atom lies at a depth of 0.0 Å for Rb and 0.7 Å for S", "note": "The lattice lengths are the unstrained crystal's, and the bare levels the strained film's.", "hse06_gap_eV": 2.4, "r2scan_rvv10_gap_without_spin_orbit_coupling_eV": 1.59, "spin_orbit_coupling_included": true, "bare_ionisation_energy_eV": 3.45, "bare_electron_affinity_eV": 1.06}, "fit": "1 cell of Rb₂S₃(010) on 2 of GaN(11-20), with [001] along [1-101], in 57.1 Å² and 136 atoms; the film is strained by +3.5% and −3.1% in the plane and −0.1% along its normal", "values": {"valence_offset_eV": 0.34, "conduction_offset_eV": -0.47, "work_of_separation_J_per_m2": 0.73, "shortest_distance_across_A": 2.47, "interface_dipole_eV": -2.83, "alignment": "straddling (type I), with the lower conduction edge in Rb₂S₃ and the higher valence edge in Rb₂S₃"}, "standard_errors": {}, "definitions": {"valence_offset_eV": "The film's valence edge less the substrate's.", "conduction_offset_eV": "The film's conduction edge less the substrate's.", "work_of_separation_J_per_m2": "The energy to part the interface into two relaxed slabs, with the film still strained.", "shortest_distance_across_A": "The shortest distance between an atom of the substrate and one of the film.", "interface_dipole_eV": "How far joining raises the film's levels against the substrate's, from where a common vacuum level puts them."}, "search": ["the learned potential PET-MAD, with D3's dispersion, relaxed 32 placings of 2 pairs of endings, and has a work of separation of 0.74 J/m² for this one", "GaN ends, before relaxing and in one cell of its face, in Ga₂N₂, Ga₂N₂ at 1.6 Å", "Rb₂S₃ ends, before relaxing and in one cell of its face, in Rb, Rb at 0.3 Å, S₂ at 0.9 Å, S at 1.4 Å"], "other_endings": ["in the same DFT with Rb₂S₃ ending in S, S₂ at 0.5 Å, Rb at 1.0 Å, Rb at 1.4 Å, which ranks 0.07 J/m² behind: valence offset +0.36 eV, conduction offset −0.44 eV, dipole −0.97 eV and work of separation 0.69 J/m², with a bare ionisation energy of 5.29 eV for Rb₂S₃ and S–Ga nearest across (its joined cell's furthest atom, of S, moved 0.75 Å)"], "bonding": "shortest distance across 2.47 Å (S–Ga, the film's atom first); contacts within 1.17 times their covalent radii and 0.7 Å of both atoms' shortest: S–Ga 3.5 per nm² at 2.47–2.52 Å, Rb–N 5.3 per nm² at 2.78–3.29 Å, Rb–Ga 5.3 per nm² at 3.30–3.47 Å", "structure": {"cell_A": [[5.183, 5.512, 0.0], [-5.183, 5.512, 0.0], [0.0, 0.0, 51.84]], "symbols": "Ga Ga N N Ga Ga N N Ga Ga N N Ga Ga N N Ga Ga N N Ga Ga N N Ga Ga N N Ga Ga N N Ga Ga N N Ga Ga N N Ga Ga N N Ga Ga N N Ga Ga N N Ga Ga N N Ga Ga N N Ga Ga N N Ga Ga N N Ga Ga N N Ga Ga N N Ga Ga N N Ga Ga N N Ga Ga N N Ga Ga N N Ga Ga N N Rb Rb S S S S S S Rb Rb Rb Rb S S S S S S Rb Rb Rb Rb S S S S S S Rb Rb Rb Rb S S S S S S Rb Rb", "substrate_atoms": 96, "positions_from_the_learned_potential_A": [[-0.13, 6.24, 6.84], [2.46, 4.78, 6.84], [-1.93, 6.45, 6.61], [0.66, 4.57, 6.61], [-0.0, 9.17, 8.16], [-2.59, 7.37, 8.16], [3.23, 3.68, 8.2], [0.64, 1.84, 8.2], [-0.01, 6.42, 9.82], [2.59, 4.6, 9.82], [-1.96, 6.44, 9.79], [0.63, 4.58, 9.79], [-0.0, 9.19, 11.39], [-2.59, 7.35, 11.39], [3.23, 3.67, 11.39], [0.64, 1.84, 11.39], [-0.0, 6.43, 12.98], [2.59, 4.59, 12.98], [-1.95, 6.43, 12.98], [0.64, 4.59, 12.98], [-0.0, 9.19, 14.57], [-2.59, 7.35, 14.57], [3.23, 3.67, 14.57], [0.64, 1.84, 14.57], [-0.0, 6.43, 16.16], [2.59, 4.59, 16.16], [-1.95, 6.43, 16.16], [0.64, 4.59, 16.16], [-0.0, 9.19, 17.75], [-2.59, 7.35, 17.75], [3.23, 3.67, 17.75], [0.64, 1.84, 17.75], [0.01, 6.44, 19.35], [2.6, 4.6, 19.33], [-1.94, 6.42, 19.31], [0.65, 4.6, 19.32], [-0.0, 9.18, 20.95], [-2.59, 7.35, 20.86], [3.23, 3.68, 20.92], [0.63, 1.83, 20.93], [0.03, 6.46, 22.58], [2.61, 4.64, 22.53], [-1.92, 6.39, 22.45], [0.65, 4.62, 22.48], [-0.07, 9.1, 24.14], [-2.69, 7.58, 23.67], [3.23, 3.69, 24.06], [0.71, 1.85, 24.07], [-0.13, 0.73, 6.84], [-2.72, 4.78, 6.84], [3.25, 6.45, 6.61], [0.66, 10.09, 6.61], [-0.0, 3.65, 8.16], [2.59, 7.37, 8.16], [-1.95, 3.68, 8.2], [0.64, 7.35, 8.2], [-0.01, 0.91, 9.82], [-2.6, 4.6, 9.82], [3.22, 6.44, 9.79], [0.63, 10.09, 9.79], [-0.0, 3.67, 11.39], [2.59, 7.35, 11.39], [-1.95, 3.67, 11.39], [0.64, 7.35, 11.39], [-0.0, 0.92, 12.98], [-2.59, 4.59, 12.98], [3.23, 6.43, 12.98], [0.64, 10.11, 12.98], [-0.0, 3.67, 14.57], [2.59, 7.35, 14.57], [-1.95, 3.67, 14.57], [0.64, 7.35, 14.57], [-0.0, 0.92, 16.16], [-2.59, 4.59, 16.16], [3.23, 6.43, 16.16], [0.64, 10.11, 16.16], [-0.0, 3.67, 17.75], [2.59, 7.35, 17.75], [-1.95, 3.67, 17.75], [0.64, 7.35, 17.75], [-0.01, 0.92, 19.34], [-2.6, 4.59, 19.33], [3.23, 6.44, 19.35], [0.63, 10.11, 19.35], [-0.0, 3.68, 20.88], [2.59, 7.36, 20.95], [-1.95, 3.68, 20.92], [0.64, 7.35, 20.94], [-0.02, 0.88, 22.56], [-2.61, 4.58, 22.53], [3.22, 6.46, 22.58], [0.63, 10.09, 22.57], [-0.14, 3.47, 23.75], [2.51, 7.42, 24.17], [-1.93, 3.67, 24.07], [0.62, 7.34, 24.16], [0.66, 7.65, 45.23], [-0.34, 1.14, 45.02], [0.36, 4.42, 44.52], [-2.46, 7.56, 44.49], [2.36, 4.06, 44.07], [-2.79, 3.98, 43.12], [2.73, 7.48, 42.64], [0.39, 9.91, 42.69], [-0.49, 6.5, 42.04], [0.77, 2.35, 41.69], [3.32, 5.05, 40.23], [-3.05, 3.8, 39.87], [-2.18, 7.17, 39.27], [0.1, 4.72, 39.29], [-0.19, 6.74, 38.84], [-0.19, 1.23, 37.91], [0.1, 10.23, 37.45], [3.0, 7.17, 37.47], [2.13, 3.81, 36.87], [-1.86, 5.05, 36.52], [0.73, 7.81, 35.05], [-0.46, 1.05, 34.69], [0.41, 4.42, 34.09], [-2.49, 7.48, 34.11], [2.4, 3.99, 33.66], [-2.78, 3.99, 32.73], [2.7, 7.48, 32.27], [0.41, 9.93, 32.29], [-0.46, 6.56, 31.69], [0.73, 2.29, 31.33], [3.32, 5.05, 29.83], [-3.14, 3.72, 29.36], [-2.18, 7.21, 29.02], [0.05, 4.68, 29.02], [-0.21, 6.7, 28.55], [-0.32, 0.76, 27.02], [0.18, 9.81, 26.52], [2.92, 6.74, 26.48], [1.93, 3.64, 26.57], [-1.9, 5.51, 26.15]], "relaxed_positions_A": [[-0.13, 6.24, 6.84], [2.46, 4.78, 6.84], [-1.93, 6.45, 6.61], [0.66, 4.57, 6.61], [-0.0, 9.17, 8.16], [-2.59, 7.37, 8.16], [3.23, 3.68, 8.2], [0.64, 1.84, 8.2], [-0.01, 6.42, 9.82], [2.59, 4.6, 9.82], [-1.96, 6.44, 9.79], [0.63, 4.58, 9.79], [-0.0, 9.19, 11.39], [-2.59, 7.35, 11.39], [3.23, 3.67, 11.39], [0.64, 1.84, 11.39], [-0.0, 6.43, 12.98], [2.59, 4.59, 12.98], [-1.95, 6.43, 12.98], [0.64, 4.59, 12.98], [-0.0, 9.19, 14.57], [-2.59, 7.35, 14.57], [3.23, 3.67, 14.57], [0.64, 1.84, 14.57], [-0.0, 6.43, 16.16], [2.59, 4.59, 16.16], [-1.95, 6.43, 16.16], [0.64, 4.59, 16.16], [-0.0, 9.19, 17.75], [-2.59, 7.35, 17.75], [3.23, 3.67, 17.75], [0.64, 1.84, 17.75], [0.01, 6.44, 19.35], [2.6, 4.6, 19.34], [-1.94, 6.42, 19.32], [0.65, 4.6, 19.32], [-0.0, 9.18, 20.95], [-2.59, 7.35, 20.86], [3.23, 3.68, 20.92], [0.63, 1.83, 20.93], [0.03, 6.46, 22.58], [2.61, 4.64, 22.54], [-1.92, 6.39, 22.46], [0.66, 4.62, 22.48], [-0.07, 9.1, 24.13], [-2.7, 7.58, 23.67], [3.23, 3.69, 24.08], [0.7, 1.85, 24.07], [-0.13, 0.73, 6.84], [-2.72, 4.78, 6.84], [3.25, 6.45, 6.61], [0.66, 10.09, 6.61], [-0.0, 3.65, 8.16], [2.59, 7.37, 8.16], [-1.95, 3.68, 8.2], [0.64, 7.35, 8.2], [-0.01, 0.91, 9.82], [-2.6, 4.6, 9.82], [3.22, 6.44, 9.79], [0.63, 10.09, 9.79], [-0.0, 3.67, 11.39], [2.59, 7.35, 11.39], [-1.95, 3.67, 11.39], [0.64, 7.35, 11.39], [-0.0, 0.92, 12.98], [-2.59, 4.59, 12.98], [3.23, 6.43, 12.98], [0.64, 10.11, 12.98], [-0.0, 3.67, 14.57], [2.59, 7.35, 14.57], [-1.95, 3.67, 14.57], [0.64, 7.35, 14.57], [-0.0, 0.92, 16.16], [-2.59, 4.59, 16.16], [3.23, 6.43, 16.16], [0.64, 10.11, 16.16], [-0.0, 3.67, 17.75], [2.59, 7.35, 17.75], [-1.95, 3.67, 17.75], [0.64, 7.35, 17.75], [-0.01, 0.92, 19.34], [-2.6, 4.59, 19.34], [3.23, 6.44, 19.35], [0.63, 10.1, 19.35], [-0.0, 3.68, 20.88], [2.59, 7.36, 20.96], [-1.95, 3.68, 20.92], [0.64, 7.35, 20.94], [-0.01, 0.88, 22.56], [-2.61, 4.58, 22.54], [3.22, 6.46, 22.59], [0.63, 10.09, 22.58], [-0.14, 3.47, 23.76], [2.5, 7.43, 24.17], [-1.93, 3.67, 24.07], [0.62, 7.34, 24.17], [0.66, 7.64, 45.21], [-0.34, 1.13, 45.01], [0.36, 4.41, 44.5], [-2.46, 7.55, 44.48], [2.36, 4.05, 44.06], [-2.79, 3.98, 43.1], [2.73, 7.47, 42.62], [0.39, 9.9, 42.68], [-0.5, 6.49, 42.02], [0.77, 2.35, 41.68], [3.32, 5.04, 40.22], [-3.05, 3.8, 39.86], [-2.19, 7.17, 39.26], [0.1, 4.72, 39.28], [-0.2, 6.74, 38.82], [-0.19, 1.22, 37.9], [0.1, 10.23, 37.44], [3.0, 7.16, 37.46], [2.13, 3.8, 36.86], [-1.86, 5.04, 36.5], [0.73, 7.8, 35.03], [-0.46, 1.04, 34.68], [0.4, 4.41, 34.08], [-2.49, 7.47, 34.1], [2.4, 3.98, 33.64], [-2.78, 3.98, 32.71], [2.69, 7.47, 32.26], [0.41, 9.92, 32.28], [-0.46, 6.55, 31.68], [0.73, 2.28, 31.32], [3.32, 5.06, 29.77], [-3.13, 3.7, 29.33], [-2.19, 7.2, 29.03], [0.05, 4.68, 29.05], [-0.21, 6.69, 28.54], [-0.29, 0.76, 27.03], [0.18, 9.8, 26.54], [2.94, 6.74, 26.51], [1.9, 3.64, 26.56], [-1.91, 5.53, 26.14]], "largest_force_eV_per_A": 0.034}, "run_times": ["structure search with the learned potential PET-MAD and D3 (136 atoms): 587 s on 16 vCPUs (AMD EPYC).", "r²SCAN+rVV10 potentials and edges of a bulk crystal in our DFT code, 2 runs (4 to 10 atoms): 6 to 9 s each on 16 vCPUs (AMD EPYC, Intel Xeon).", "HSE06 band edges of a bulk crystal in our DFT code, 2 runs (4 to 10 atoms): 9 to 13 s each on 16 vCPUs (AMD EPYC, Intel Xeon).", "r²SCAN+rVV10 relaxation of a slab in our DFT code, 5 runs (40 to 136 atoms): 24 to 177 s each on 16 vCPUs (AMD EPYC).", "r²SCAN+rVV10 single point of a slab in our DFT code, 5 runs (40 to 136 atoms): 22 to 372 s each on 16 vCPUs (AMD EPYC)."]}